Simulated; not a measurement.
{"material": "SrAg2Si2", "structure_type": "space group I4/mmm", "space_group": "I4/mmm (139)", "method": "Plane-wave PAW DFT, on a perfect, fully ordered crystal. r²SCAN, PBEsol and RPBE each relaxed it at 0 K within its space group, and searched its primitive cell for a lower electronic or magnetic state. Each keeps its own lattice. The main method is r²SCAN, whose lattice and moments any further method takes, with no such search. Spin–orbit coupling is left out unless it's named. The values are thermal means at 295 K over the interpolated bands' Fermi surface, of both spins. ρλ is the resistivity times the mean free path if every state has the same path, and at equal specularity and reflection a lower one usually means that walls and grain boundaries cost less. Its mean is that of the mean conductivity. The ballistic conductance is per area of the named plane. Sheets are counted in the double-zone scheme where the space group sticks bands together. A separate HSE06 run did search for a lower state, and the doubts give its result. These values have no lab check of their own.", "conventional_cell_by_method": {"r²SCAN": {"a_A": 4.3863, "c_A": 10.4971}, "PBEsol": {"a_A": 4.3354, "c_A": 10.3898}, "RPBE": {"a_A": 4.4664, "c_A": 10.6416}}, "primitive_cell_in_r²SCAN": {"vectors_A": [[-2.1931, 2.1931, 5.2485], [2.1931, -2.1931, 5.2485], [2.1931, 2.1931, -5.2485]], "fractional_sites": [["Sr", 0.0, 0.0, 0.0], ["Ag", 0.75, 0.25, 0.5], ["Ag", 0.25, 0.75, 0.5], ["Si", 0.3891, 0.3891, 0.0], ["Si", 0.6109, 0.6109, 0.0]]}, "by_method": {"r²SCAN": {"rho_lambda_1e-16_ohm_m2": {"along a": 17.5, "along c": 12.5, "mean": 15.4}, "ballistic_conductance_1e15_S_m2": {"(001)": 0.541, "(100)": 0.452, "(110)": 0.451, "(101)": 0.468, "(111)": 0.456, "mean over all planes": 0.486}, "area_of_both_spins_per_A2": 19.8, "mean_speed_1e5_m_s": 9.05, "states_per_eV_and_atom": 0.276}, "PBEsol": {"rho_lambda_1e-16_ohm_m2": {"along a": 16.9, "along c": 12.4, "mean": 15.1}, "ballistic_conductance_1e15_S_m2": {"(001)": 0.547, "(100)": 0.465, "(110)": 0.464, "(101)": 0.48, "(111)": 0.468, "mean over all planes": 0.496}, "area_of_both_spins_per_A2": 20.2, "mean_speed_1e5_m_s": 8.87, "states_per_eV_and_atom": 0.28}, "RPBE": {"rho_lambda_1e-16_ohm_m2": {"along a": 18.3, "along c": 12.5, "mean": 15.8}, "ballistic_conductance_1e15_S_m2": {"(001)": 0.541, "(100)": 0.436, "(110)": 0.435, "(101)": 0.454, "(111)": 0.44, "mean over all planes": 0.473}, "area_of_both_spins_per_A2": 19.3, "mean_speed_1e5_m_s": 8.49, "states_per_eV_and_atom": 0.302}, "r²SCAN with spin–orbit coupling": {"rho_lambda_1e-16_ohm_m2": {"along a": 17.5, "along c": 12.5, "mean": 15.4}, "ballistic_conductance_1e15_S_m2": {"(001)": 0.54, "(100)": 0.453, "(110)": 0.452, "(101)": 0.469, "(111)": 0.457, "mean over all planes": 0.486}, "area_of_both_spins_per_A2": 19.8, "mean_speed_1e5_m_s": 9.03, "states_per_eV_and_atom": 0.277}, "LAK": {"rho_lambda_1e-16_ohm_m2": {"along a": 17.5, "along c": 12.6, "mean": 15.5}, "ballistic_conductance_1e15_S_m2": {"(001)": 0.536, "(100)": 0.452, "(110)": 0.451, "(101)": 0.468, "(111)": 0.457, "mean over all planes": 0.485}, "area_of_both_spins_per_A2": 19.8, "mean_speed_1e5_m_s": 8.94, "states_per_eV_and_atom": 0.28}, "TASK": {"rho_lambda_1e-16_ohm_m2": {"along a": 17.6, "along c": 12.4, "mean": 15.4}, "ballistic_conductance_1e15_S_m2": {"(001)": 0.544, "(100)": 0.452, "(110)": 0.45, "(101)": 0.468, "(111)": 0.455, "mean over all planes": 0.487}, "area_of_both_spins_per_A2": 19.8, "mean_speed_1e5_m_s": 9.64, "states_per_eV_and_atom": 0.261}, "HSE06": {"rho_lambda_1e-16_ohm_m2": {"along a": 17.5, "along c": 12.7, "mean": 15.5}, "ballistic_conductance_1e15_S_m2": {"(001)": 0.535, "(100)": 0.45, "(110)": 0.45, "(101)": 0.466, "(111)": 0.455, "mean over all planes": 0.483}, "area_of_both_spins_per_A2": 19.7, "mean_speed_1e5_m_s": 9.96, "states_per_eV_and_atom": 0.25}}, "mean_rho_lambda": {"range_across_methods_as_percent_of_their_mean": 4.7, "over_copper's_in_the_same_functional": {"r²SCAN": 2.35, "PBEsol": 2.32, "RPBE": 2.29, "r²SCAN with spin–orbit coupling": 2.34, "LAK": 2.34, "TASK": 2.34, "HSE06": 2.36}}, "sheets_in_r²SCAN_at_0_K_with_at_least_1_percent_of_the_area": [{"copies": 1, "form": "open", "percent_of_the_area": 54.0, "mean_speed_1e5_m_s": 9.23}, {"copies": 1, "form": "open", "percent_of_the_area": 46.0, "mean_speed_1e5_m_s": 8.8}], "percent_of_the_projected_states_within_0.1_eV_of_the_Fermi_level_in_r²SCAN": {"Sr s": 1, "Sr p": 1, "Sr d": 7, "Ag s": 4, "Ag p": 6, "Ag d": 11, "Si s": 5, "Si p": 65, "Si d": 1}, "notes_on_the_results": {"doubts": ["In HSE06 the program warned of a possible lower state, with a gap or unpaired spins, though true metals can get that warning too. A search of the primitive cell found none."]}, "run_times": ["r²SCAN relaxation of the crystal, with a search for lower electronic states, in the DFT code (5 atoms): 353 s on 32 vCPUs (Intel Xeon).", "PBEsol relaxation of the crystal, with a search for lower electronic states, in the DFT code (5 atoms): 108 s on 32 vCPUs (AMD EPYC).", "RPBE relaxation of the crystal, with a search for lower electronic states, in the DFT code (5 atoms): 124 s on 32 vCPUs (AMD EPYC).", "r²SCAN Fermi surface, in the DFT code (5 atoms): 59 s on 16 vCPUs (Intel Xeon Platinum 8488C).", "PBEsol Fermi surface, in the DFT code (5 atoms): 20 s on 16 vCPUs (Intel Xeon 6975P-C).", "RPBE Fermi surface, in the DFT code (5 atoms): 16 s on 16 vCPUs (Intel Xeon 6975P-C).", "r²SCAN with spin–orbit coupling Fermi surface, in the DFT code (5 atoms): 57 s on 16 vCPUs (Intel Xeon 6975P-C).", "LAK Fermi surface, in the DFT code (5 atoms): 25 s on 16 vCPUs (Intel Xeon 6975P-C).", "TASK Fermi surface, in the DFT code (5 atoms): 33 s on 16 vCPUs (Intel Xeon 6975P-C).", "HSE06 Fermi surface, in the DFT code (5 atoms): 82 s on 16 vCPUs (Intel Xeon Platinum 8488C).", "HSE06 Fermi surface after a search for lower electronic states, in the DFT code (5 atoms): 274 s on 16 vCPUs (AMD EPYC 9755)."]}